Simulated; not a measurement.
{"step": "SiBrCl* → SiBr* + Cl*", "face": "C49-TiSi₂(021)", "method": "r²SCAN+rVV10 single points in two plane-wave PAW programs, our DFT code and VASP 6.6.1 (at 600 eV, mostly on its GW or hard potentials, with real-space projectors and from a rough start in RPBE), on a saddle and the minima on its two sides, as rev-vdW-DF2 made them from a learned potential's path. They share the slab of 90 atoms, the k-mesh and the smearing. Both values are without spin, so that they can be compared. rev-vdW-DF2 found no moment at the saddle, though r²SCAN may have a lower, magnetic state. The minima needn't be the lowest states of the reactants and products, and a star marks what is adsorbed. This tests the programs, and says nothing of the functional's own error.", "bonded": {"before": "Cl to 1 Ti; Si to 1 Si and 1 Ti", "top": "Cl to 1 Si and 1 Ti; Si to 1 Si and 1 Ti", "after": "Cl to 1 Si and 1 Ti; Si to 4 Si and 2 Ti"}, "top_above_the_minimum_before_it_eV": {"our DFT code": 0.022, "VASP": 0.029, "difference": "0.007 eV, of values near zero"}, "top_above_the_minimum_after_it_eV": {"our DFT code": 1.284, "VASP": 1.289, "difference": "0.005 eV, 0.4% of their mean size"}, "run_times": ["r²SCAN+rVV10 single point on a slab in our DFT code, with a search for lower electronic states, 3 runs (93 atoms): 135 to 399 s each on 16 vCPUs (AMD EPYC, Intel Xeon)."]}